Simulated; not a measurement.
{"property": "migration barrier, by several methods", "host": "SiGe", "host_structure": "ordered zinc-blende", "defect": "interstitial V", "charge": 0, "unpaired_electrons": 1, "definition": "The highest point of the lowest path that was found on which the guest can travel without end in at least one direction, counted from the defect's lowest form (a form is a relaxed local minimum), at a fixed charge and spin. As for diffusion in equilibrium, the path needn't pass through that form, though a guest that starts there has to get out of it first. The guest may take a host atom's site while that atom stays beside it (within 3.3 Å for the lowest form, unless the path has a lower one, and about 4.7 Å on the way, or 0.3 Å more in the larger cell). It leaves out the energy to form the defect, and any trapping at others. That path is r²SCAN's, for travel in all three dimensions. A rough first look in r²SCAN tried the charges +2, +1 and 0. This one was taken as the lowest of those over part of the gap. It needn't be the stable one at a given Fermi level.", "in_every_method": "The structures are r²SCAN's, in fixed supercells on the host's r²SCAN lattice, and the other methods' values are at those. A method shares the doubts of those that it builds on. There is no zero-point, thermal or spin–orbit term, and the two functionals have no added dispersion term. The number of unpaired electrons is held.", "check_against_measurements": "The measured barriers were of guests and vacancies, mostly in silicon, all under 2.1 eV, and none of a halogen. RPA+ and CCSD(T) came no nearer than r²SCAN. The search can miss a lower form or path, which no later method would mend, and a measured barrier can include trapping or be along a harder direction.", "methods": [{"method": "r²SCAN", "program": "dft", "how": "Plane-wave PAW DFT, on the host's r²SCAN lattice, with the supercell fixed and all atoms free. Forms were relaxed from many starts and joined by climbing-image elastic bands, in r²SCAN at 420 eV, in 64 sites with 2×2×2 k-points. The search then went on from its low forms and hops in 216 sites with one mean-value k-point. In all it took 113 relaxations and 32 bands in r²SCAN. r²SCAN's barrier is from single points on the deciding structures, at 520 eV with 2×2×2 k-points. Those runs were made earlier, and aren't among the times below.", "known_error": "It missed 20 measured barriers in covalent semiconductors by 0.11 eV on average (at worst 0.75 too low).", "doubts": ["Some of these results are doubtful; see the notes after them."], "barrier_eV": 1.38, "notes_on_the_results": {"doubts": ["If the spin changes on the way, to 5 unpaired electrons, the barrier in r²SCAN could be as low as 0.89 eV. The crossing between the spins wasn't calculated.", "If the spin changes on the way, to 5 unpaired electrons, the barrier in HSE06 could be as low as 0.68 eV. The crossing between the spins wasn't calculated. That was in the earlier runs, in which HSE06 also relaxed the structures.", "If the spin changes on the way, to 3 unpaired electrons, the barrier in r²SCAN could be as low as 1.07 eV. The crossing between the spins wasn't calculated.", "If the spin changes on the way, to 3 unpaired electrons, the barrier in HSE06 could be as low as 0.86 eV. The crossing between the spins wasn't calculated. That was in the earlier runs, in which HSE06 also relaxed the structures."]}}, {"method": "HSE06", "program": "dft", "how": "r²SCAN's value, plus the change from r²SCAN to HSE06 in self-consistent single points, in 64 sites at 520 eV with 2×2×2 k-points.", "known_error": "It missed 20 measured barriers in covalent semiconductors by 0.14 eV on average (at worst 0.76 too low).", "barrier_eV": 1.34}, {"method": "RPA+ on r²SCAN's orbitals", "program": "dft", "how": "r²SCAN's value, plus the change from r²SCAN to exact exchange with random-phase correlation and a local short-range correction, evaluated once on r²SCAN's orbitals. That is for the whole cell of 64 sites at 500 eV, without the cores' correlation, at the one k-point (½, ½, 0).", "known_error": "It missed 19 measured barriers in covalent semiconductors by 0.11 eV on average (at worst 0.78 too low). Another k-point moved its change by up to 0.24 eV in a test with a small gap, and by 0.03 or less in four others.", "barrier_eV": 1.57, "each_run_with_its_scf": ["22.3 minutes on 32 vCPUs, with 23 GiB", "23.8 minutes on 32 vCPUs, with 23 GiB"]}, {"method": "RPA+ on HSE06's orbitals", "program": "dft", "how": "HSE06's value, plus the change from HSE06 to exact exchange with random-phase correlation and a local short-range correction, evaluated once on HSE06's orbitals. That is for the whole cell of 64 sites at 500 eV, without the cores' correlation, at the one k-point (½, ½, 0).", "known_error": "It missed 20 measured barriers in covalent semiconductors by 0.11 eV on average (at worst 0.77 too low). Other k-points moved its change by up to 0.05 eV in five hops in Si and Ge.", "barrier_eV": 1.58, "each_run_with_its_scf": ["33.6 minutes on 32 vCPUs, with 33 GiB", "31.8 minutes on 32 vCPUs, with 33 GiB"]}, {"method": "CCSD(T) embedded in RPA+", "program": "dft", "how": "The value in RPA+ on HSE06's orbitals, plus the change when coupled cluster with singles, doubles and perturbative triples replaces it for a region around the defect, in the same cell and at the same k-point. It keeps about 8 to 11 virtual natural orbitals for each occupied one, with an MP2 correction for more. The rest of the crystal stays in RPA+.", "known_error": "It missed 20 measured barriers in covalent semiconductors by 0.11 eV on average (at worst 0.73 too low). A larger region or more virtual orbitals moved it by up to 0.03 eV in five simple closed-shell hops.", "why_null": "It wasn't run, since a region of whole shells, with all the nearest neighbours of the atoms that change, would have over about 33 occupied orbitals, the limit that was set for these machines' memory.", "barrier_eV": null}], "structures": {"about": "r²SCAN's places in the smaller cell, in Å, of the atoms near the change, at the minimum and then at the saddle, where like atoms are paired by nearness. The saddle needn't lie beside the minimum, so the arrows needn't show a single hop, and an atom's periodic image may be nearer to the guest than the place that is shown.", "unit_cell_ang": [[5.545, 0.0, 0.0], [0.0, 5.545, 0.0], [0.0, 0.0, 5.545]], "supercell_ang": [[0.0, 0.0, 11.09], [11.09, 0.0, 0.0], [0.0, 11.09, 0.0]], "atoms": ["V 0.00 0.00 0.00 → 0.63 -0.55 0.53", "Ge 2.78 0.02 0.02 → 2.87 0.04 0.01", "Si -1.41 -1.41 1.36 → -1.44 -1.41 1.36", "Si 1.36 -1.41 -1.41 → 1.31 -1.55 -1.55", "Si -1.41 1.37 -1.41 → -1.35 1.35 -1.35", "Si 1.45 1.45 1.45 → 1.35 1.58 1.53", "Ge 0.02 0.02 2.78 → 0.02 0.11 2.91", "Ge 0.00 -2.84 0.00 → -0.01 -2.95 -0.09", "Ge 0.02 2.78 0.02 → -0.01 2.82 0.02", "Ge 0.00 0.00 -2.85 → -0.02 -0.02 -2.81", "Ge -2.85 0.00 0.00 → -2.81 0.00 0.00"]}, "run_times": ["r²SCAN single point, in the DFT code, 2 runs (65 atoms): 54 to 85 s each on 16 vCPUs (AMD EPYC).", "HSE06 single point, in the DFT code, 2 runs (65 atoms): 466 to 618 s each on 16 vCPUs (AMD EPYC).", "RPA+ single point on r²SCAN's orbitals, in the DFT code, 2 runs (65 atoms): 1,338 to 1,428 s each on 32 vCPUs (AMD EPYC).", "RPA+ single point on HSE06's orbitals, in the DFT code, 2 runs (65 atoms): 1,908 to 2,015 s each on 32 vCPUs (AMD EPYC)."]}